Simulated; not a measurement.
{"material": "I4/mmm ZrH₂(101) on P2₁/m ZrSe₃(001)", "family": "metals on semiconductors and insulators", "design": {"substrate": "ZrSe3", "film": "ZrH2", "fit": 1}, "method": "One abrupt interface between two stoichiometric slabs in vacuum, at 0 K, with the film strained to the substrate. Indices are on the axes of each space group's standard setting. Each crystal was relaxed beforehand in r²SCAN+rVV10 in VASP. The learned potential PET-MAD ranked its faces and endings, and with D3 chose the arrangement, and but for magnetic metals and some other magnets set the film's thinning and inner displacements and each slab's far face, which DFT holds as they are. r²SCAN+rVV10 in our DFT code (PAW, 480 eV, dipole correction) relaxed up to 6 Å on each side of the interface, and the same atoms of each slab alone, for up to three pairs of endings. The values are those of the pair with the highest work of separation less the cost of its two cuts, which is the potential's less what the bare slabs gain in DFT. Band edges are those of the unstrained bulk crystals in HSE06, plus any spin–orbit shift from r²SCAN in VASP, lined up by the atoms' potentials in each slab's middle, and followed to the interface along any field there.", "check_against_measurements": {"summary": "The barriers were compared with published measurements on 249 pairs, whatever face was measured and with a pair's two barriers related by its measured gap, and were 0.45 eV off for electrons and 0.53 for holes (root mean square), with the largest misses on wide gaps. Their differences between two substrates under one metal beat predicting none, though for electrons only narrowly without the gaps of over 5 eV, but those between two metals on one substrate didn't: they were 0.44 eV off against 0.38, though 70% of those measured at 0.2 eV or more had the right sign. The works were compared with those of 62 pairs, mostly from liquid drops on ceramics or glass and then raised by 28% (the median by which the solid metals' calculated surface energies exceed their liquids' measured surface tensions), and were 0.76 J/m² too high on average, most of all on nitrides, SiC and diamond, and their differences were worse than predicting none (1.04 against 0.54 J/m²). The dipole is unchecked. Where two metals' barriers were calculated to differ by 0.65 eV or more, the measured difference was typically a third of that, so a ranking of metals is the calculation's, and may not hold in real contacts. The 25 electron barriers that were calculated at 0.6 eV or less, with 1.5 eV or more for holes, were 0.5 eV too low on average. About a fifth of the library was added after this comparison: most of its magnets, ordered alloys and semimetals, every crystal of over 24 atoms, and those with Pr, Nd or a noble gas. Eleven electron barriers with those metals, seven of them Cr's, were then 0.77 eV off, or 0.43 without Cr on BN, which was 2.2 eV too low. Three more were stopped unfinished.", "properties": {"electron barrier": {"bar": "missed, with an error in a change of substrate of 0.63 eV, against a bar of 0.40 and 1.31 for predicting no change", "least_change_taken_as_resolved": "0.65 eV"}, "hole barrier": {"bar": "missed, with an error in a change of substrate of 0.80 eV, against a bar of 0.40 and 1.71 for predicting no change", "least_change_taken_as_resolved": "0.8 eV"}}, "failed": {"a barrier's change between two metals on one substrate": "an error of 0.44 eV, against a bar of 0.40 and 0.38 for predicting no change", "work of separation": "an error in a change of 1.04 J/m², against a bar of 0.45 and 0.54 for predicting no change"}}, "known_limit": "Against measurements of liquid metals on crystals with a gap, this method's works of separation did worse than predicting no change. They are those of ideal, clean faces, and can be many times the measured ones, above all on diamond, SiC and nitrides.", "warnings": ["Nothing tests how far the two crystals would react in time, or whether this interface could be grown. Other faces, endings or oxygen contents can give very different values."], "caution": "Some of these results are doubtful; see the notes after them.", "substrate": {"formula": "ZrSe3", "space_group": "P2_1/m", "lattice_lengths_A": [5.418, 3.761, 9.544], "face": "(001)", "cells_in_the_ending": 1, "outer_planes_before_relaxing": "Se₂, Zr at 1.7 Å, Se at 2.6 Å", "on_the_relaxed_bare_face": "each element's outermost atom lies at a depth of 0.0 Å for Se and 1.6 Å for Zr", "hse06_gap_eV": 0.95, "r2scan_rvv10_gap_without_spin_orbit_coupling_eV": 0.56, "spin_orbit_coupling_included": true, "bare_ionisation_energy_eV": 5.7, "bare_electron_affinity_eV": 4.75}, "film": {"formula": "ZrH2", "space_group": "I4/mmm", "lattice_lengths_A": [3.508, 3.508, 4.443], "face": "(101)", "cells_in_the_ending": 1, "outer_planes_before_relaxing": "H, Zr at 0.7 Å, H at 1.4 Å, H at 2.8 Å", "on_the_relaxed_bare_face": "each element's outermost atom lies at a depth of 0.0 Å for H and 0.8 Å for Zr", "note": "The lattice lengths are the unstrained crystal's, and the bare levels the strained film's.", "bare_work_function_eV": 3.72}, "fit": "10 cells of ZrH₂(101) on 5 of ZrSe₃(001), with [1-5-1] along [120], in 101.9 Å² and 240 atoms; the film is strained by +2.5% and +0.1% in the plane and −1.1% along its normal", "values": {"electron_barrier_eV": 0.11, "hole_barrier_eV": 0.84, "work_of_separation_J_per_m2": 1.19, "shortest_distance_across_A": 2.47, "interface_dipole_eV": -1.14}, "standard_errors": {"electron_barrier_eV": 0.2, "hole_barrier_eV": 0.2, "interface_dipole_eV": 0.2}, "definitions": {"electron_barrier_eV": "The substrate's conduction edge less the Fermi level.", "hole_barrier_eV": "The Fermi level less the substrate's valence edge.", "work_of_separation_J_per_m2": "The energy to part the interface into two relaxed slabs, with the film still strained.", "shortest_distance_across_A": "The shortest distance between an atom of the substrate and one of the film.", "interface_dipole_eV": "How far joining raises the film's levels against the substrate's, from where a common vacuum level puts them.", "standard_errors": "Rough allowances for tied endings, a field in a slab, charge in r²SCAN's bands or a semimetal's gap on the k-mesh. They aren't statistical, and leave out the method's own error."}, "search": ["the learned potential PET-MAD, with D3's dispersion, relaxed 32 placings, and has a work of separation of 1.45 J/m² for this one", "ZrSe₃ ends, before relaxing and in one cell of its face, in Se₂, Zr at 1.7 Å, Se at 2.6 Å", "ZrH₂ ends, before relaxing and in one cell of its face, in H, Zr at 0.7 Å, H at 1.4 Å, H at 2.8 Å"], "other_endings": [], "bonding": "shortest distance across 2.47 Å (H–Se, the film's atom first); contacts within 1.17 times their covalent radii and 0.7 Å of both atoms' shortest: Zr–Se 16.7 per nm² at 2.63–3.19 Å", "structure": {"cell_A": [[-7.522, 5.418, 0.0], [-3.761, -10.835, 0.0], [0.0, 0.0, 50.4]], "symbols": "Se Se Zr Se Se Zr Se Se Se Se Zr Se Se Zr Se Se Se Se Zr Se Se Zr Se Se Se Se Zr Se Se Zr Se Se Se Se Zr Se Se Zr Se Se Se Se Zr Se Se Zr Se Se Se Se Zr Se Se Zr Se Se Se Se Zr Se Se Zr Se Se Se Se Zr Se Se Zr Se Se Se Se Zr Se Se Zr Se Se Se Se Zr Se Se Zr Se Se Se Se Zr Se Se Zr Se Se Se Se Zr Se Se Zr Se Se Se Se Zr Se Se Zr Se Se Se Se Zr Se Se Zr Se Se H Zr H H Zr H H Zr H H Zr H H Zr H H Zr H H Zr H H Zr H H Zr H H Zr H H Zr H H Zr H H Zr H H Zr H H Zr H H Zr H H Zr H H Zr H H Zr H H Zr H H Zr H H Zr H H Zr H H Zr H H Zr H H Zr H H Zr H H Zr H H Zr H H Zr H H Zr H H Zr H H Zr H H Zr H H Zr H H Zr H H Zr H H Zr H H Zr H H Zr H", "substrate_atoms": 120, "positions_from_the_learned_potential_A": [[-6.58, -0.19, 6.84], [-6.59, -3.26, 6.86], [-4.7, -4.44, 8.49], [-4.7, -1.73, 9.47], [-6.58, -4.44, 10.47], [-6.58, -1.73, 11.45], [-4.7, -2.93, 13.06], [-4.7, -0.57, 13.12], [-6.58, -4.36, 16.3], [-6.58, -2.01, 16.35], [-4.7, -3.21, 17.96], [-4.7, -0.49, 18.93], [-6.58, -3.21, 19.95], [-6.58, -0.5, 20.92], [-4.7, -1.69, 22.52], [-4.7, -4.76, 22.58], [-6.58, -3.13, 25.76], [-6.58, -0.77, 25.82], [-4.7, -1.97, 27.42], [-4.67, -4.7, 28.42], [-6.57, -1.96, 29.33], [-6.49, -4.63, 30.39], [-4.76, -0.6, 31.85], [-4.64, -3.15, 31.78], [-10.34, -5.6, 6.84], [-6.59, 2.16, 6.86], [-4.7, 0.98, 8.49], [-8.46, -7.15, 9.47], [-6.58, 0.98, 10.47], [-6.58, 3.69, 11.45], [-4.7, 2.49, 13.06], [-8.46, -5.99, 13.12], [-6.58, 1.06, 16.3], [-6.58, 3.41, 16.35], [-4.7, 2.21, 17.96], [-8.46, -5.91, 18.93], [-6.58, 2.21, 19.95], [-10.34, -5.91, 20.92], [-8.46, -7.11, 22.52], [-4.7, 0.66, 22.58], [-6.58, 2.29, 25.76], [-6.58, 4.64, 25.82], [-8.46, -7.39, 27.42], [-4.81, 0.74, 28.36], [-6.61, 3.48, 29.45], [-6.64, 0.75, 30.4], [-8.33, -5.92, 32.09], [-4.79, 2.03, 31.91], [-2.82, -0.19, 6.84], [-2.83, -3.26, 6.86], [-8.47, 0.98, 8.49], [-0.94, -1.73, 9.47], [-2.82, -4.44, 10.47], [-2.82, -1.73, 11.45], [-8.46, 2.49, 13.06], [-0.94, -0.57, 13.12], [-2.82, -4.36, 16.3], [-2.82, -2.01, 16.35], [-8.46, 2.21, 17.96], [-0.94, -0.49, 18.93], [-2.82, -3.21, 19.95], [-2.82, -0.5, 20.92], [-0.94, -1.69, 22.52], [-8.46, 0.66, 22.58], [-2.82, -3.13, 25.76], [-2.82, -0.77, 25.82], [-0.94, -1.97, 27.42], [-8.51, 0.74, 28.43], [-2.8, -1.97, 29.35], [-2.83, -4.71, 30.42], [-1.43, -0.36, 32.06], [-8.56, 1.97, 32.05], [-6.58, -5.6, 6.84], [-6.59, -8.68, 6.86], [-4.7, -9.86, 8.49], [-4.7, -7.15, 9.47], [-2.82, 0.98, 10.47], [-6.58, -7.15, 11.45], [-4.7, -8.35, 13.06], [-4.7, -5.99, 13.12], [-2.82, 1.06, 16.3], [-6.58, -7.43, 16.35], [-4.7, -8.62, 17.96], [-4.7, -5.91, 18.93], [-6.58, -8.63, 19.95], [-6.58, -5.91, 20.92], [-4.7, -7.11, 22.52], [-0.94, 0.66, 22.58], [-6.58, -8.55, 25.76], [-6.58, -6.19, 25.82], [-4.7, -7.39, 27.42], [-4.65, -10.09, 28.51], [-6.54, -7.4, 29.47], [-2.98, 0.74, 30.26], [-4.58, -5.97, 32.34], [-3.61, -8.9, 32.71], [-2.82, -5.6, 6.84], [-10.35, -3.26, 6.86], [-8.47, -4.44, 8.49], [-8.46, -1.73, 9.47], [-10.34, -4.44, 10.47], [-2.82, -7.15, 11.45], [-8.46, -2.93, 13.06], [-8.46, -0.57, 13.12], [-10.34, -4.36, 16.3], [-2.82, -7.43, 16.35], [-8.46, -3.21, 17.96], [-8.46, -0.49, 18.93], [-10.34, -3.21, 19.95], [-2.82, -5.91, 20.92], [-8.46, -1.69, 22.52], [-8.46, -4.76, 22.58], [-10.34, -3.13, 25.76], [-2.82, -6.19, 25.82], [-8.46, -1.97, 27.42], [-8.43, -4.67, 28.48], [-2.85, -7.42, 29.45], [-10.25, -4.68, 30.49], [-8.4, -0.73, 31.87], [-8.12, -3.17, 31.95], [-9.17, -2.08, 43.56], [-8.53, -0.25, 42.73], [-9.72, -3.79, 42.11], [-8.3, -0.04, 40.72], [-9.49, -3.58, 40.0], [-8.83, -1.71, 39.34], [-9.35, -3.43, 37.95], [-8.7, -1.54, 37.33], [-8.05, 0.28, 36.54], [-8.66, -1.42, 35.22], [-7.3, -2.87, 34.65], [-9.23, -3.21, 34.46], [-7.29, 3.34, 43.56], [-10.41, -5.67, 42.73], [-7.84, 1.62, 42.11], [-10.18, -5.46, 40.72], [-7.61, 1.84, 40.0], [-6.95, 3.7, 39.34], [-7.5, 1.96, 37.93], [-6.82, 3.81, 37.29], [-9.91, -5.17, 36.58], [-6.69, 3.83, 35.19], [-5.24, 2.36, 34.64], [-7.17, 2.14, 34.16], [-4.28, -9.67, 43.56], [-3.64, -7.84, 42.73], [-1.07, -0.54, 42.11], [-3.41, -7.62, 40.72], [-0.84, -0.33, 40.0], [-3.94, -9.3, 39.34], [-0.7, -0.2, 37.93], [-3.8, -9.17, 37.32], [-3.16, -7.31, 36.64], [-3.71, -9.12, 35.3], [-9.78, -5.14, 34.52], [-0.44, -0.11, 34.45], [-5.03, -6.42, 43.56], [-4.39, -4.59, 42.73], [-5.58, -8.13, 42.11], [-4.17, -4.37, 40.72], [-5.36, -7.92, 40.0], [-4.69, -6.05, 39.34], [-5.21, -7.76, 37.93], [-4.57, -5.88, 37.29], [-3.92, -4.06, 36.5], [-4.58, -5.78, 35.2], [-3.14, -7.18, 34.61], [-5.13, -7.62, 34.37], [-2.4, -4.25, 43.56], [-1.76, -2.42, 42.73], [-2.95, -5.96, 42.11], [-1.53, -2.21, 40.72], [-2.72, -5.75, 40.0], [-2.06, -3.88, 39.34], [-2.61, -5.58, 37.94], [-1.94, -3.75, 37.24], [-1.25, -1.92, 36.48], [-1.89, -3.68, 35.11], [-8.0, 0.34, 34.38], [-2.45, -5.37, 34.06], [-3.15, -1.0, 43.56], [-2.51, 0.83, 42.73], [-3.7, -2.71, 42.11], [-2.28, 1.05, 40.72], [-3.48, -2.5, 40.0], [-2.81, -0.63, 39.34], [-3.34, -2.36, 37.93], [-2.65, -0.51, 37.28], [-1.97, 1.32, 36.52], [-2.55, -0.52, 35.15], [-1.17, -1.92, 34.34], [-3.18, -2.17, 33.9], [-3.9, 2.25, 43.56], [-7.02, -6.75, 42.73], [-4.46, 0.54, 42.11], [-6.8, -6.54, 40.72], [-4.23, 0.75, 40.0], [-7.33, -8.22, 39.34], [-4.09, 0.87, 37.94], [-7.16, -8.11, 37.3], [-6.53, -6.26, 36.51], [-7.03, -8.09, 35.15], [-1.84, 1.29, 34.4], [-3.84, 0.97, 34.13], [-8.42, -5.33, 43.56], [-7.77, -3.5, 42.73], [-8.97, -7.05, 42.11], [-7.55, -3.29, 40.72], [-8.74, -6.83, 40.0], [-8.08, -4.97, 39.34], [-8.6, -6.71, 37.94], [-7.94, -4.85, 37.32], [-7.31, -2.98, 36.66], [-7.85, -4.77, 35.22], [-6.51, -6.19, 34.41], [-8.43, -6.61, 34.53], [-5.78, -3.17, 43.56], [-5.14, -1.34, 42.73], [-6.34, -4.88, 42.11], [-4.92, -1.12, 40.72], [-6.11, -4.66, 40.0], [-5.45, -2.8, 39.34], [-5.99, -4.53, 37.94], [-5.3, -2.68, 37.3], [-4.64, -0.84, 36.65], [-5.28, -2.64, 35.2], [-3.98, -4.0, 34.29], [-5.99, -4.27, 34.01], [-6.54, 0.08, 43.56], [-5.89, 1.91, 42.73], [-7.09, -1.63, 42.11], [-5.67, 2.13, 40.72], [-6.86, -1.41, 40.0], [-6.2, 0.45, 39.34], [-6.73, -1.29, 37.96], [-6.08, 0.55, 37.31], [-5.39, 2.4, 36.66], [-6.02, 0.57, 35.22], [-4.6, -0.8, 34.61], [-6.56, -1.11, 34.0]], "relaxed_positions_A": [[-6.58, -0.19, 6.84], [-6.59, -3.26, 6.86], [-4.7, -4.44, 8.49], [-4.7, -1.73, 9.47], [-6.58, -4.44, 10.47], [-6.58, -1.73, 11.45], [-4.7, -2.93, 13.06], [-4.7, -0.57, 13.12], [-6.58, -4.36, 16.3], [-6.58, -2.01, 16.35], [-4.7, -3.21, 17.96], [-4.7, -0.49, 18.93], [-6.58, -3.21, 19.95], [-6.58, -0.5, 20.92], [-4.7, -1.69, 22.52], [-4.7, -4.76, 22.58], [-6.58, -3.13, 25.76], [-6.58, -0.77, 25.82], [-4.7, -1.97, 27.42], [-4.65, -4.7, 28.39], [-6.57, -1.97, 29.33], [-6.48, -4.64, 30.36], [-4.77, -0.6, 31.84], [-4.64, -3.15, 31.77], [-10.34, -5.6, 6.84], [-6.59, 2.16, 6.86], [-4.7, 0.98, 8.49], [-8.46, -7.15, 9.47], [-6.58, 0.98, 10.47], [-6.58, 3.69, 11.45], [-4.7, 2.49, 13.06], [-8.46, -5.99, 13.12], [-6.58, 1.06, 16.3], [-6.58, 3.41, 16.35], [-4.7, 2.21, 17.96], [-8.46, -5.91, 18.93], [-6.58, 2.21, 19.95], [-10.34, -5.91, 20.92], [-8.46, -7.11, 22.52], [-4.7, 0.66, 22.58], [-6.58, 2.29, 25.76], [-6.58, 4.64, 25.82], [-8.46, -7.39, 27.42], [-4.82, 0.74, 28.35], [-6.61, 3.48, 29.46], [-6.66, 0.73, 30.4], [-8.31, -5.95, 32.1], [-4.78, 2.05, 31.86], [-2.82, -0.19, 6.84], [-2.83, -3.26, 6.86], [-8.47, 0.98, 8.49], [-0.94, -1.73, 9.47], [-2.82, -4.44, 10.47], [-2.82, -1.73, 11.45], [-8.46, 2.49, 13.06], [-0.94, -0.57, 13.12], [-2.82, -4.36, 16.3], [-2.82, -2.01, 16.35], [-8.46, 2.21, 17.96], [-0.94, -0.49, 18.93], [-2.82, -3.21, 19.95], [-2.82, -0.5, 20.92], [-0.94, -1.69, 22.52], [-8.46, 0.66, 22.58], [-2.82, -3.13, 25.76], [-2.82, -0.77, 25.82], [-0.94, -1.97, 27.42], [-8.52, 0.75, 28.42], [-2.81, -1.97, 29.36], [-2.84, -4.72, 30.42], [-1.48, -0.34, 32.08], [-8.58, 1.96, 32.07], [-6.58, -5.6, 6.84], [-6.59, -8.68, 6.86], [-4.7, -9.86, 8.49], [-4.7, -7.15, 9.47], [-2.82, 0.98, 10.47], [-6.58, -7.15, 11.45], [-4.7, -8.35, 13.06], [-4.7, -5.99, 13.12], [-2.82, 1.06, 16.3], [-6.58, -7.43, 16.35], [-4.7, -8.62, 17.96], [-4.7, -5.91, 18.93], [-6.58, -8.63, 19.95], [-6.58, -5.91, 20.92], [-4.7, -7.11, 22.52], [-0.94, 0.66, 22.58], [-6.58, -8.55, 25.76], [-6.58, -6.19, 25.82], [-4.7, -7.39, 27.42], [-4.65, -10.08, 28.49], [-6.54, -7.4, 29.46], [-2.98, 0.73, 30.24], [-4.69, -5.97, 32.24], [-3.63, -8.81, 32.69], [-2.82, -5.6, 6.84], [-10.35, -3.26, 6.86], [-8.47, -4.44, 8.49], [-8.46, -1.73, 9.47], [-10.34, -4.44, 10.47], [-2.82, -7.15, 11.45], [-8.46, -2.93, 13.06], [-8.46, -0.57, 13.12], [-10.34, -4.36, 16.3], [-2.82, -7.43, 16.35], [-8.46, -3.21, 17.96], [-8.46, -0.49, 18.93], [-10.34, -3.21, 19.95], [-2.82, -5.91, 20.92], [-8.46, -1.69, 22.52], [-8.46, -4.76, 22.58], [-10.34, -3.13, 25.76], [-2.82, -6.19, 25.82], [-8.46, -1.97, 27.42], [-8.45, -4.68, 28.47], [-2.85, -7.43, 29.45], [-10.26, -4.68, 30.52], [-8.41, -0.77, 31.84], [-8.1, -3.22, 31.92], [-9.22, -2.17, 43.57], [-8.58, -0.34, 42.74], [-9.77, -3.88, 42.12], [-8.35, -0.12, 40.73], [-9.54, -3.67, 40.01], [-8.88, -1.8, 39.35], [-9.36, -3.46, 37.96], [-8.69, -1.54, 37.34], [-8.03, 0.27, 36.55], [-8.64, -1.42, 35.24], [-7.29, -2.86, 34.66], [-9.2, -3.19, 34.36], [-7.34, 3.25, 43.57], [-10.46, -5.76, 42.74], [-7.89, 1.54, 42.12], [-10.23, -5.54, 40.73], [-7.66, 1.75, 40.01], [-7.0, 3.62, 39.35], [-7.5, 1.94, 37.94], [-6.8, 3.81, 37.29], [-9.91, -5.19, 36.58], [-6.68, 3.84, 35.19], [-5.22, 2.37, 34.64], [-7.09, 2.14, 34.05], [-4.33, -9.75, 43.57], [-3.69, -7.92, 42.74], [-1.12, -0.63, 42.12], [-3.46, -7.71, 40.73], [-0.89, -0.42, 40.01], [-3.99, -9.39, 39.35], [-0.7, -0.23, 37.93], [-3.79, -9.19, 37.32], [-3.16, -7.32, 36.71], [-3.68, -9.11, 35.33], [-9.79, -5.12, 34.46], [-0.42, -0.08, 34.4], [-5.08, -6.5, 43.57], [-4.44, -4.67, 42.74], [-5.63, -8.22, 42.12], [-4.21, -4.46, 40.73], [-5.41, -8.0, 40.01], [-4.74, -6.14, 39.35], [-5.22, -7.8, 37.95], [-4.58, -5.9, 37.31], [-3.92, -4.08, 36.52], [-4.57, -5.79, 35.24], [-3.07, -7.2, 34.7], [-5.13, -7.59, 34.33], [-2.45, -4.34, 43.57], [-1.81, -2.51, 42.74], [-3.0, -6.05, 42.12], [-1.58, -2.29, 40.73], [-2.77, -5.83, 40.01], [-2.11, -3.97, 39.35], [-2.63, -5.61, 37.96], [-1.94, -3.77, 37.24], [-1.23, -1.93, 36.52], [-1.86, -3.69, 35.14], [-7.99, 0.34, 34.36], [-2.47, -5.4, 34.03], [-3.2, -1.09, 43.57], [-2.56, 0.74, 42.74], [-3.75, -2.8, 42.12], [-2.33, 0.96, 40.73], [-3.53, -2.58, 40.01], [-2.86, -0.72, 39.35], [-3.34, -2.4, 37.95], [-2.64, -0.53, 37.28], [-1.97, 1.31, 36.56], [-2.53, -0.51, 35.18], [-1.11, -1.89, 34.34], [-3.15, -2.18, 33.92], [-3.95, 2.17, 43.57], [-7.07, -6.84, 42.74], [-4.51, 0.45, 42.12], [-6.85, -6.63, 40.73], [-4.28, 0.67, 40.01], [-7.38, -8.3, 39.35], [-4.09, 0.84, 37.96], [-7.16, -8.11, 37.31], [-6.54, -6.27, 36.56], [-7.01, -8.07, 35.18], [-1.84, 1.35, 34.43], [-3.81, 0.97, 34.11], [-8.47, -5.42, 43.57], [-7.82, -3.59, 42.74], [-9.02, -7.13, 42.12], [-7.6, -3.38, 40.73], [-8.79, -6.92, 40.01], [-8.13, -5.05, 39.35], [-8.61, -6.74, 37.95], [-7.94, -4.86, 37.31], [-7.31, -3.0, 36.7], [-7.86, -4.77, 35.22], [-6.5, -6.19, 34.4], [-8.44, -6.6, 34.47], [-5.83, -3.25, 43.57], [-5.19, -1.42, 42.74], [-6.39, -4.96, 42.12], [-4.97, -1.21, 40.73], [-6.16, -4.75, 40.01], [-5.5, -2.88, 39.35], [-6.0, -4.55, 37.95], [-5.31, -2.69, 37.31], [-4.63, -0.86, 36.66], [-5.26, -2.64, 35.22], [-3.99, -4.02, 34.32], [-6.0, -4.26, 34.0], [-6.58, -0.0, 43.57], [-5.94, 1.83, 42.74], [-7.14, -1.71, 42.12], [-5.72, 2.04, 40.73], [-6.91, -1.5, 40.01], [-6.25, 0.37, 39.35], [-6.73, -1.31, 37.97], [-6.08, 0.55, 37.3], [-5.39, 2.39, 36.68], [-6.01, 0.57, 35.2], [-4.58, -0.81, 34.61], [-6.52, -1.13, 33.99]], "largest_force_eV_per_A": 0.033}, "notes_on_the_results": {"warnings": ["The Fermi level has reached r²SCAN's own conduction band, whose carriers hold it back, so the barriers are less sure. The edges are read just behind the relaxed atoms.", "The joined cell has rearranged, moving an atom of Se in ZrSe₃ by 1.3 Å, and another search could end elsewhere."]}, "run_times": ["structure search with the learned potential PET-MAD and D3 (240 atoms): 320 s on 16 vCPUs (Intel Xeon).", "r²SCAN+rVV10 potentials and edges of a bulk crystal in our DFT code (8 atoms): 10 s on 16 vCPUs (AMD EPYC).", "HSE06 band edges of a bulk crystal in our DFT code (8 atoms): 9 s on 16 vCPUs (AMD EPYC).", "r²SCAN+rVV10 relaxation of a slab in our DFT code, 3 runs (120 to 240 atoms): 179 to 1,266 s each on 16 vCPUs (Intel Xeon).", "r²SCAN+rVV10 single point of a slab in our DFT code (240 atoms): 522 s on 60 vCPUs (AMD EPYC).", "r²SCAN+rVV10 single point of a slab in our DFT code, 2 runs (120 atoms): 87 to 582 s each on 16 vCPUs (Intel Xeon)."]}